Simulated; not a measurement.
{"material": "Fd-3m ZrW₂(111) on P4₂/mnm MgF₂(101)", "family": "metals on semiconductors and insulators", "design": {"substrate": "MgF2", "film": "ZrW2", "fit": 1}, "method": "One abrupt interface between two stoichiometric slabs in vacuum, at 0 K, with the film strained to the substrate. Indices are on the axes of each space group's standard setting. Each crystal was relaxed beforehand in r²SCAN+rVV10 in VASP. The learned potential PET-MAD ranked its faces and endings, and with D3 chose the arrangement, and but for magnetic metals and some other magnets set the film's thinning and inner displacements and each slab's far face, which DFT holds as they are. r²SCAN+rVV10 in our DFT code (PAW, 480 eV, dipole correction) relaxed up to 6 Å on each side of the interface, and the same atoms of each slab alone, for up to three pairs of endings. The values are those of the pair with the highest work of separation less the cost of its two cuts, which is the potential's less what the bare slabs gain in DFT. Band edges are those of the unstrained bulk crystals in HSE06, plus any spin–orbit shift from r²SCAN in VASP, lined up by the atoms' potentials in each slab's middle, and followed to the interface along any field there.", "check_against_measurements": {"summary": "The barriers were compared with published measurements on 249 pairs, whatever face was measured and with a pair's two barriers related by its measured gap, and were 0.45 eV off for electrons and 0.53 for holes (root mean square), with the largest misses on wide gaps. Their differences between two substrates under one metal beat predicting none, though for electrons only narrowly without the gaps of over 5 eV, but those between two metals on one substrate didn't: they were 0.44 eV off against 0.38, though 70% of those measured at 0.2 eV or more had the right sign. The works were compared with those of 62 pairs, mostly from liquid drops on ceramics or glass and then raised by 28% (the median by which the solid metals' calculated surface energies exceed their liquids' measured surface tensions), and were 0.76 J/m² too high on average, most of all on nitrides, SiC and diamond, and their differences were worse than predicting none (1.04 against 0.54 J/m²). The dipole is unchecked. Where two metals' barriers were calculated to differ by 0.65 eV or more, the measured difference was typically a third of that, so a ranking of metals is the calculation's, and may not hold in real contacts. The 25 electron barriers that were calculated at 0.6 eV or less, with 1.5 eV or more for holes, were 0.5 eV too low on average. About a fifth of the library was added after this comparison: most of its magnets, ordered alloys and semimetals, every crystal of over 24 atoms, and those with Pr, Nd or a noble gas. Eleven electron barriers with those metals, seven of them Cr's, were then 0.77 eV off, or 0.43 without Cr on BN, which was 2.2 eV too low. Three more were stopped unfinished.", "properties": {"electron barrier": {"bar": "missed, with an error in a change of substrate of 0.63 eV, against a bar of 0.40 and 1.31 for predicting no change", "least_change_taken_as_resolved": "0.65 eV"}, "hole barrier": {"bar": "missed, with an error in a change of substrate of 0.80 eV, against a bar of 0.40 and 1.71 for predicting no change", "least_change_taken_as_resolved": "0.8 eV"}}, "failed": {"a barrier's change between two metals on one substrate": "an error of 0.44 eV, against a bar of 0.40 and 0.38 for predicting no change", "work of separation": "an error in a change of 1.04 J/m², against a bar of 0.45 and 0.54 for predicting no change"}}, "known_limit": "Against measurements of liquid metals on crystals with a gap, this method's works of separation did worse than predicting no change. They are those of ideal, clean faces, and can be many times the measured ones, above all on diamond, SiC and nitrides.", "warnings": ["Nothing tests how far the two crystals would react in time, or whether this interface could be grown. Other faces, endings or oxygen contents can give very different values."], "substrate": {"formula": "MgF2", "space_group": "P4_2/mnm", "lattice_lengths_A": [4.586, 4.586, 3.027], "face": "(101)", "cells_in_the_ending": 1, "outer_planes_before_relaxing": "F₂, Mg₂ at 0.8 Å, F₂ at 1.5 Å, F₂ at 2.5 Å", "on_the_relaxed_bare_face": "each element's outermost atom lies at a depth of 0.0 Å for F and 0.8 Å for Mg", "hse06_gap_eV": 9.63, "r2scan_rvv10_gap_without_spin_orbit_coupling_eV": 8.14, "spin_orbit_coupling_included": false, "bare_ionisation_energy_eV": 10.65, "bare_electron_affinity_eV": 1.02}, "film": {"formula": "ZrW2", "space_group": "Fd-3m", "lattice_lengths_A": [7.607, 7.607, 7.607], "face": "(111)", "cells_in_the_ending": 1, "outer_planes_before_relaxing": "Zr, W at 0.5 Å, Zr at 1.1 Å, W₃ at 2.7 Å", "on_the_relaxed_bare_face": "each element's outermost atom lies at a depth of 0.0 Å for Zr and 0.5 Å for W", "note": "The lattice lengths are the unstrained crystal's, and the bare levels the strained film's.", "bare_work_function_eV": 3.54}, "fit": "2 cells of ZrW₂(111) on 2 of MgF₂(101), with [10-1] along [10-1], in 50.4 Å² and 132 atoms; the film is strained by +2.2% and −1.5% in the plane and −0.2% along its normal", "values": {"electron_barrier_eV": 2.41, "hole_barrier_eV": 7.22, "work_of_separation_J_per_m2": 1.09, "shortest_distance_across_A": 2.15, "interface_dipole_eV": 0.12}, "standard_errors": {}, "definitions": {"electron_barrier_eV": "The substrate's conduction edge less the Fermi level.", "hole_barrier_eV": "The Fermi level less the substrate's valence edge.", "work_of_separation_J_per_m2": "The energy to part the interface into two relaxed slabs, with the film still strained.", "shortest_distance_across_A": "The shortest distance between an atom of the substrate and one of the film.", "interface_dipole_eV": "How far joining raises the film's levels against the substrate's, from where a common vacuum level puts them."}, "search": ["the learned potential PET-MAD, with D3's dispersion, relaxed 30 placings of 3 pairs of endings, and has a work of separation of 1.13 J/m² for this one", "MgF₂ ends, before relaxing and in one cell of its face, in F₂, Mg₂ at 0.8 Å, F₂ at 1.5 Å, F₂ at 2.5 Å", "ZrW₂ ends, before relaxing and in one cell of its face, in Zr, W at 0.5 Å, Zr at 1.1 Å, W₃ at 2.7 Å"], "other_endings": ["in the same DFT with ZrW₂ ending in W₃, Zr at 1.6 Å, W at 2.2 Å, Zr at 2.7 Å, which ranks 0.05 J/m² behind: electron barrier 2.79 eV, hole barrier 6.85 eV, dipole +1.25 eV and work of separation 1.03 J/m², with a bare work function of 5.05 eV for ZrW₂ and W–F nearest across (its joined cell's furthest atom, of W, moved 0.25 Å)", "in the same DFT with ZrW₂ ending in Zr, W₃ at 1.6 Å, which ranks 0.28 J/m² behind: electron barrier 1.89 eV, hole barrier 7.74 eV, dipole +0.00 eV and work of separation 1.04 J/m², with a bare work function of 2.91 eV for ZrW₂ and Zr–F nearest across (its joined cell's furthest atom, of Mg, moved 0.29 Å)"], "bonding": "shortest distance across 2.15 Å (Zr–F, the film's atom first); contacts within 1.17 times their covalent radii and 0.7 Å of both atoms' shortest: Zr–F 4.0 per nm² at 2.15–2.16 Å, W–F 4.0 per nm² at 2.41–2.53 Å", "structure": {"cell_A": [[0.0, 5.495, 0.0], [-9.173, 0.0, 0.0], [0.0, 0.0, 46.08]], "symbols": "F F Mg Mg F F F F Mg Mg F F F F Mg Mg F F F F Mg Mg F F F F Mg Mg F F F F Mg Mg F F F F Mg Mg F F F F Mg Mg F F F F Mg Mg F F F F Mg Mg F F F F Mg Mg F F F F Mg Mg F F F F Mg Mg F F F F Mg Mg F F F F Mg Mg F F F F Mg Mg F F W W W Zr W Zr W W W Zr W Zr W W W Zr W Zr W W W Zr W Zr W W W Zr W Zr W W W Zr W Zr", "substrate_atoms": 96, "positions_from_the_learned_potential_A": [[-3.21, 5.0, 6.83], [-3.68, 2.26, 6.83], [-4.46, 0.72, 7.62], [-2.42, 3.47, 7.62], [-1.4, 1.84, 8.28], [-0.9, 4.58, 8.28], [-3.2, 3.35, 9.41], [-3.68, 0.6, 9.41], [-4.61, 4.5, 10.12], [-2.27, 1.75, 10.12], [-1.4, 0.16, 10.88], [-0.9, 2.9, 10.88], [-3.2, 1.68, 11.89], [-3.68, 4.43, 11.89], [-4.59, 2.84, 12.66], [-2.29, 0.09, 12.66], [-1.39, 4.0, 13.42], [-0.9, 1.25, 13.42], [-3.2, 0.01, 14.42], [-3.68, 2.76, 14.42], [-4.59, 1.17, 15.18], [-2.29, 3.92, 15.18], [-1.39, 2.33, 15.95], [-0.9, 5.08, 15.95], [-3.2, 3.84, 16.94], [-3.68, 1.1, 16.94], [-4.59, 5.0, 17.71], [-2.29, 2.25, 17.71], [-1.39, 0.66, 18.47], [-0.9, 3.41, 18.47], [-3.2, 2.18, 19.47], [-3.68, 4.92, 19.47], [-4.59, 3.33, 20.24], [-2.29, 0.59, 20.24], [-1.38, 4.5, 21.02], [-0.93, 1.76, 21.04], [-3.19, 0.51, 22.04], [-3.68, 3.26, 22.03], [-4.59, 1.65, 22.75], [-2.28, 4.41, 22.76], [-1.4, 2.84, 23.59], [-0.89, 0.05, 23.58], [-3.19, 4.42, 24.61], [-3.71, 1.68, 24.55], [-4.52, 0.09, 25.41], [-2.34, 2.83, 25.34], [-1.48, 1.14, 25.9], [-0.83, 3.84, 26.09], [-7.79, 5.0, 6.83], [-8.26, 2.26, 6.83], [-9.04, 0.72, 7.62], [-7.01, 3.47, 7.62], [-5.99, 1.84, 8.28], [-5.48, 4.58, 8.28], [-7.78, 3.35, 9.41], [-8.27, 0.6, 9.41], [-0.02, 4.5, 10.12], [-6.86, 1.75, 10.12], [-5.98, 0.16, 10.88], [-5.48, 2.9, 10.88], [-7.78, 1.68, 11.89], [-8.27, 4.43, 11.89], [0.0, 2.84, 12.66], [-6.88, 0.09, 12.66], [-5.97, 4.0, 13.42], [-5.49, 1.25, 13.42], [-7.78, 0.01, 14.42], [-8.27, 2.76, 14.42], [0.0, 1.17, 15.18], [-6.88, 3.92, 15.18], [-5.97, 2.33, 15.95], [-5.49, 5.08, 15.95], [-7.78, 3.84, 16.94], [-8.27, 1.1, 16.94], [0.0, 5.0, 17.71], [-6.88, 2.25, 17.71], [-5.97, 0.66, 18.47], [-5.49, 3.41, 18.47], [-7.78, 2.18, 19.47], [-8.27, 4.92, 19.47], [0.0, 3.33, 20.24], [-6.88, 0.59, 20.24], [-5.96, 4.51, 21.03], [-5.49, 1.74, 21.01], [-7.78, 0.52, 22.03], [-8.28, 3.25, 22.03], [-0.03, 1.65, 22.78], [-6.88, 4.43, 22.76], [-5.97, 2.83, 23.51], [-5.51, 0.12, 23.63], [-7.83, 4.26, 24.52], [-8.26, 1.51, 24.6], [-9.13, 5.42, 25.39], [-6.88, 2.66, 25.21], [-5.82, 1.35, 26.18], [-5.72, 4.07, 25.95], [-3.94, 5.43, 39.21], [-3.94, 2.63, 39.21], [-1.61, 4.03, 39.25], [-1.64, 1.28, 37.77], [-3.17, 4.03, 37.13], [-4.71, 1.28, 36.61], [-2.43, 2.66, 34.95], [-2.43, 5.41, 34.95], [-0.14, 1.29, 34.95], [-4.73, 1.29, 33.3], [-1.67, 1.28, 32.75], [-3.21, 4.03, 32.21], [-0.92, 5.39, 30.56], [-0.92, 2.65, 30.54], [-3.21, 1.27, 30.59], [-3.24, 3.99, 28.99], [-0.17, 3.97, 28.36], [-1.76, 1.18, 28.02], [-8.53, 2.69, 39.21], [-8.53, 5.37, 39.21], [-6.2, 1.28, 39.25], [-6.23, 4.03, 37.77], [-7.76, 1.28, 37.13], [-0.13, 4.03, 36.61], [-7.01, 5.4, 34.95], [-7.01, 2.66, 34.95], [-4.72, 4.03, 34.95], [-0.15, 4.03, 33.3], [-6.26, 4.04, 32.75], [-7.8, 1.29, 32.21], [-5.51, 2.67, 30.54], [-5.51, 5.43, 30.56], [-7.81, 4.05, 30.56], [-7.85, 1.3, 28.97], [-4.77, 1.36, 28.41], [-6.29, 4.14, 28.03]], "relaxed_positions_A": [[-3.21, 5.0, 6.83], [-3.68, 2.26, 6.83], [-4.46, 0.72, 7.62], [-2.42, 3.47, 7.62], [-1.4, 1.84, 8.28], [-0.9, 4.58, 8.28], [-3.2, 3.35, 9.41], [-3.68, 0.6, 9.41], [-4.61, 4.5, 10.12], [-2.27, 1.75, 10.12], [-1.4, 0.16, 10.88], [-0.9, 2.9, 10.88], [-3.2, 1.68, 11.89], [-3.68, 4.43, 11.89], [-4.59, 2.84, 12.66], [-2.29, 0.09, 12.66], [-1.39, 4.0, 13.42], [-0.9, 1.25, 13.42], [-3.2, 0.01, 14.42], [-3.68, 2.76, 14.42], [-4.59, 1.17, 15.18], [-2.29, 3.92, 15.18], [-1.39, 2.33, 15.95], [-0.9, 5.08, 15.95], [-3.2, 3.84, 16.94], [-3.68, 1.1, 16.94], [-4.59, 5.0, 17.71], [-2.29, 2.25, 17.71], [-1.39, 0.66, 18.47], [-0.9, 3.41, 18.47], [-3.2, 2.18, 19.47], [-3.68, 4.92, 19.47], [-4.59, 3.33, 20.24], [-2.29, 0.59, 20.24], [-1.39, 4.49, 21.01], [-0.91, 1.75, 21.02], [-3.2, 0.5, 22.01], [-3.68, 3.26, 22.01], [-4.59, 1.66, 22.77], [-2.29, 4.42, 22.77], [-1.39, 2.84, 23.57], [-0.9, 0.06, 23.56], [-3.21, 4.39, 24.57], [-3.67, 1.65, 24.52], [-4.53, 0.07, 25.39], [-2.34, 2.82, 25.33], [-1.43, 1.18, 25.92], [-0.89, 3.9, 26.11], [-7.79, 5.0, 6.83], [-8.26, 2.26, 6.83], [-9.04, 0.72, 7.62], [-7.01, 3.47, 7.62], [-5.99, 1.84, 8.28], [-5.48, 4.58, 8.28], [-7.78, 3.35, 9.41], [-8.27, 0.6, 9.41], [-0.02, 4.5, 10.12], [-6.86, 1.75, 10.12], [-5.98, 0.16, 10.88], [-5.48, 2.9, 10.88], [-7.78, 1.68, 11.89], [-8.27, 4.43, 11.89], [0.0, 2.84, 12.66], [-6.88, 0.09, 12.66], [-5.97, 4.0, 13.42], [-5.49, 1.25, 13.42], [-7.78, 0.01, 14.42], [-8.27, 2.76, 14.42], [0.0, 1.17, 15.18], [-6.88, 3.92, 15.18], [-5.97, 2.33, 15.95], [-5.49, 5.08, 15.95], [-7.78, 3.84, 16.94], [-8.27, 1.1, 16.94], [0.0, 5.0, 17.71], [-6.88, 2.25, 17.71], [-5.97, 0.66, 18.47], [-5.49, 3.41, 18.47], [-7.78, 2.18, 19.47], [-8.27, 4.92, 19.47], [0.0, 3.33, 20.24], [-6.88, 0.59, 20.24], [-5.97, 4.5, 21.02], [-5.49, 1.74, 21.0], [-7.78, 0.51, 22.01], [-8.27, 3.25, 22.01], [-0.02, 1.66, 22.79], [-6.88, 4.42, 22.78], [-5.99, 2.81, 23.52], [-5.5, 0.09, 23.6], [-7.85, 4.25, 24.51], [-8.25, 1.5, 24.56], [-9.14, 5.43, 25.36], [-6.9, 2.66, 25.26], [-5.79, 1.33, 26.14], [-5.72, 4.07, 25.96], [-3.94, 5.46, 39.26], [-3.93, 2.65, 39.26], [-1.61, 4.06, 39.3], [-1.64, 1.31, 37.81], [-3.17, 4.06, 37.17], [-4.71, 1.31, 36.65], [-2.42, 2.68, 35.0], [-2.42, 5.43, 35.0], [-0.13, 1.31, 35.0], [-4.73, 1.31, 33.35], [-1.66, 1.31, 32.8], [-3.2, 4.05, 32.25], [-0.91, 5.42, 30.61], [-0.91, 2.68, 30.59], [-3.21, 1.3, 30.63], [-3.22, 4.03, 29.06], [-0.14, 4.03, 28.39], [-1.72, 1.22, 28.05], [-8.52, 2.71, 39.26], [-8.52, 5.4, 39.26], [-6.2, 1.31, 39.3], [-6.22, 4.06, 37.81], [-7.75, 1.31, 37.17], [-0.12, 4.06, 36.65], [-7.01, 5.43, 35.0], [-7.01, 2.69, 35.0], [-4.72, 4.06, 35.0], [-0.14, 4.06, 33.35], [-6.25, 4.06, 32.8], [-7.79, 1.32, 32.25], [-5.5, 2.7, 30.6], [-5.5, 5.45, 30.62], [-7.8, 4.07, 30.62], [-7.82, 1.34, 29.05], [-4.75, 1.36, 28.45], [-6.27, 4.16, 28.04]], "largest_force_eV_per_A": 0.064}, "run_times": ["structure search with the learned potential PET-MAD and D3 (132 atoms): 378 s on 16 vCPUs (AMD EPYC).", "r²SCAN+rVV10 potentials and edges of a bulk crystal in our DFT code (6 atoms): 3 s on 16 vCPUs (AMD EPYC).", "HSE06 band edges of a bulk crystal in our DFT code (6 atoms): 5 s on 16 vCPUs (Intel Xeon).", "r²SCAN+rVV10 relaxation of a slab in our DFT code, 7 runs (36 to 132 atoms): 44 to 620 s each on 16 vCPUs (AMD EPYC).", "r²SCAN+rVV10 single point of a slab in our DFT code, 7 runs (36 to 132 atoms): 31 to 338 s each on 16 vCPUs (AMD EPYC, Intel Xeon)."]}